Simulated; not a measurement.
{"reaction": "MnCp2 + PH3 → Mn(PH2)Cp + CpH", "what": "Protolysis in the gas: the PH2 of PH3 takes the place of Cp on Mn, and that leaves with its H.", "abbreviations": {"CpH": "cyclopentadiene, C5H6", "Cp": "cyclopentadienyl, C5H5"}, "about": "One reaction of two uncharged molecules in the gas. The first is a precursor for atomic layer or chemical vapour deposition, a fragment of one or the product of its earlier exchanges, and the other a co-reactant, etchant, by-product or radical that it may meet. Such reactions run where doses overlap, and are only analogues of those on a surface. The reaction was listed by rule, so the same pair may react faster in another way, and its molecules may never have been made. Each is taken as a monomer, though some, such as BH3 and many of Al's, dimerise. Formulas show which atoms are joined, and no multiple bonds.", "method": {"program": "PySCF 2.15.1, in Gaussian basis sets with density fitting. Elements beyond Kr have scalar-relativistic core potentials, and lighter ones no relativity.", "search": "The learned potential OrbMol-v2 searched each molecule's shapes, conformers and spins. It sought the path from random guesses with the bonds half made, and by drawing the free molecules together, and followed each saddle down on both sides. Isomers of one complex are taken to interconvert freely.", "structures": "The lowest few forms of each molecule and the lowest path's saddles were relaxed in ωB97X-D3(BJ), in def2-TZVP with def2-SVP on C and H. So were that path's intermediates, and the reactants' complex and the deepest one where the potential binds them by over 34 kJ/mol, in one whole spin. That functional also gave the harmonic vibrations (by finite differences), the dipoles, the Mayer bond orders and the Hirshfeld charges, whose free atoms are spherical, spin-restricted Hartree–Fock ones.", "energies": "Single points on those structures in def2-TZVPD, with no counterpoise correction. ωB97M-V is the main method, and each molecule has the spin that is lowest in it. Open shells are unrestricted, and so is a singlet saddle, pair's complex or molecule with a partly filled d shell, where ωB97X-D3(BJ) finds that lower. Those states were tested for stability only in that functional, from which the others start. The d⁰ molecules of Cr, Ru and Os were tested too, unless a doubt says otherwise, but are taken as open shells only where all four functionals prefer that by 8 kJ/mol or more, since exact exchange favours it. Other singlet molecules are restricted and untested. r²SCAN has no exact exchange, and usually puts barriers too low. Spin–orbit coupling is left out, but for the levels of free O, OH and halogen atoms, which are from separate first-order PBE0 runs in our DFT code.", "thermal_terms": "Ideal gases at 1 bar, of rigid rotors with unscaled harmonic vibrations, each in one conformer. The entropy of modes under about 100 cm⁻¹ is damped by Grimme's formula. All the methods share these terms.", "rates": "Transition-state theory from the free reactants over each saddle, with Eckart's tunnelling. That is in series with their meeting, as hard spheres 5 Å across, and with the products' parting, by detailed balance with such a meeting (or for a single product, with its falling apart at kT/h). They're forward rates, in the limit of high pressure, with any complex in a steady state. An error of 10 kJ/mol changes one eightfold at 300 °C. The shared entropies' error can be tenfold too, and isn't in the spread."}, "known_errors": ["Against measurements on small molecules, ωB97M-V missed three of our five marks. Its reaction enthalpies are off by 7 kJ/mol on average (8%) in 27 cases with no transition metal, which passed, and by 20 (24%) in 14 with one, which missed. Its 16 rates of abstraction are off threefold on average, which passed. Its 12 other rates are off twentyfold, and their changes between like cases by 106%, which missed. The worst are its only two of transition metals: Ti(NMe2)4 with NH3 is ten million times too slow, for no known reason, and Fe(CO)4 with H2, which changes spin, 20,000 times too fast. Its 20 activation energies are off by 7 kJ/mol (42%), which missed. In that order CCSD(T), which lacks that Ti case, is off by 6%, 16%, elevenfold, eightfold and 21%. Four more cases have no calculated rate. Nearly all the rates are of silanes and germanes, and none is of Mo, W, Ru, Rh or Ir, nor of an exchange between centres, a silylation, an addition to an oxo or a transfer of O.", "In 47 random cases with a rate, most of them small, a separate search from other random starts gave one over ten times higher in 1 (2%), by 300,000 times, and over ten times lower in 2.", "DFT refines only the potential's lowest saddle for a stage, unless that fails. "], "molecules": {"MnCp2": {"spin": "sextet", "other_spins_over_it_kJ_mol": {"doublet": {"ωB97M-V": 12.3, "PW6B95-D3(BJ)": 16.5, "PBE0-D3(BJ)": 40.4, "r²SCAN-D4": -11.2}}, "reacting_bonds": ["Mn–C 2.39 Å, order 0.28; summed over that group's 5 donor atoms, 1.41"], "charges_e": ["Mn +0.37"], "dipole_D": 0.06, "symmetry_number": 10}, "PH3": {"spin": "singlet", "reacting_bonds": ["H–P 1.42 Å, order 0.98"], "dipole_D": 0.72, "symmetry_number": 3}, "Mn(PH2)Cp": {"spin": "sextet", "reacting_bonds": ["Mn–P 2.40 Å, order 1.00"], "charges_e": ["Mn +0.36"], "dipole_D": 2.69, "symmetry_number": 1}, "CpH": {"spin": "singlet", "reacting_bonds": ["H–C 1.11 Å, order 0.92"], "dipole_D": 0.49, "symmetry_number": 2}}, "reaction_enthalpy_at_298_K_kJ_mol": {"ωB97M-V": 68.4, "PW6B95-D3(BJ)": 69.9, "PBE0-D3(BJ)": 56.2, "r²SCAN-D4": 60.3, "range": "13.7 kJ/mol, 22% of their mean size", "signs": "agree"}, "of_which_zero_point_kJ_mol": 7.5, "reaction_entropy_at_298_K_J_mol_K": 35.8, "ωB97M-V_reaction_free_energy_at_1_bar_kJ_mol": {"100 °C": 54.8, "200 °C": 50.9, "300 °C": 46.9, "400 °C": 42.9}, "paths": [{"whole_spin": "sextet", "tries": 168, "path": "The lowest found. A lower one may exist.", "stages": [{"saddle_between": "the reactants' complex and the products' complex, by descents on the potential, whose saddle is like this one", "imaginary_mode_cm-1": "1241i", "enthalpy_over_the_free_reactants_at_298_K_kJ_mol": {"ωB97M-V": 102.2, "PW6B95-D3(BJ)": 94.6, "PBE0-D3(BJ)": 68.4, "r²SCAN-D4": 66.0, "range": "36.2 kJ/mol, 44% of their mean size", "signs": "agree"}, "of_which_zero_point_kJ_mol": -3.4, "entropy_at_298_K_J_mol_K": -144.0, "parting": ["Mn–C 2.55 Å, order 0.21; summed over that group's 5 donor atoms, 0.57", "H–P 1.76 Å, order 0.43"], "forming": ["Mn–P 2.43 Å, order 0.74", "H–C 1.38 Å, order 0.45"], "charge_on_the_first_reactants_atoms_e": 0.02, "spin_on_them": 4.89, "structure_Å": "Mn 0.00 0.00 0.00; C 1.18 0.44 2.06; H 1.15 -0.27 2.89; C 2.14 0.47 1.02; H 2.98 -0.22 0.91; C 1.81 1.54 0.14; H 2.37 1.83 -0.75; C 0.66 2.19 0.65; H 0.16 3.06 0.22; C 0.25 1.50 1.83; H -0.60 1.76 2.47; C -1.57 -0.12 -2.85; H -1.04 -0.32 -3.79; C -2.60 -0.95 -2.27; H -3.19 -1.68 -2.84; C -3.05 -0.28 -1.08; H -3.84 -0.63 -0.42; C -2.25 0.84 -0.87; H -2.35 1.56 -0.06; C -1.32 0.94 -1.99; H -0.60 1.75 -2.15; P -0.41 -2.33 -0.58; H -1.72 -1.79 -1.62; H -0.74 -3.21 0.47; H 0.65 -3.04 -1.18"}], "lowest_complexes_found": [{"what": "the products' complex", "enthalpy_over_the_free_reactants_at_298_K_kJ_mol": {"ωB97M-V": 40.7, "PW6B95-D3(BJ)": 42.5, "PBE0-D3(BJ)": 29.9, "r²SCAN-D4": 35.1, "range": "12.6 kJ/mol, 34% of their mean size", "signs": "agree"}, "entropy_at_298_K_J_mol_K": -122.4, "parting": ["Mn–C 2.75 Å, order 0.11; summed over that group's 5 donor atoms, 0.33", "H–P 2.64 Å, order 0.02"], "forming": ["Mn–P 2.42 Å, order 0.93", "H–C 1.10 Å, order 0.91"], "charge_on_the_first_reactants_atoms_e": 0.22, "spin_on_them": 4.92}]}], "rates": {"°C": [100, 200, 300, 400], "log10_rate_constant_cm3_per_molecule_and_s": {"ωB97M-V": [-27.8, -24.8, -22.7, -21.2], "PW6B95-D3(BJ)": [-26.8, -23.9, -22.0, -20.6], "PBE0-D3(BJ)": [-23.2, -21.1, -19.6, -18.6], "r²SCAN-D4": [-22.9, -20.9, -19.5, -18.5], "range": [4.9, 3.9, 3.2, 2.7]}, "ωB97M-V_log10_chance_per_collision": [-18.4, -15.4, -13.4, -12.0], "ωB97M-V_limited_at_300_°C_by": "a saddle", "ωB97M-V_tunnelling_factor_at_the_highest_saddle": [2.9, 1.9, 1.5, 1.4]}, "doubts": ["Some of these results are doubtful; see the notes after them."], "notes_on_the_results": {"doubts": ["MnCp2 is lower as a doublet in r²SCAN-D4 (11 kJ/mol), but every method's values are for the sextet."]}, "run_times": ["search over shapes, conformers and spins, with the learned potential OrbMol-v2, 4 runs (4 to 21 atoms): 14 to 201 s each on 4 vCPUs (AMD EPYC, Intel Xeon).", "ωB97X-D3(BJ) relaxations and vibrations, and single points in four functionals, in PySCF, 2 runs (14 to 21 atoms): 1,245 to 6,559 s each on 8 vCPUs (AMD EPYC).", "ωB97X-D3(BJ) relaxations and vibrations, and single points in four functionals, in PySCF, 2 runs (4 to 11 atoms): 21 to 154 s each on 4 vCPUs (AMD EPYC).", "search for a reaction's path, with the learned potential OrbMol-v2, 2 runs (25 atoms): 804 to 1,479 s each on 16 vCPUs (AMD EPYC).", "ωB97X-D3(BJ) saddle search and vibrations, and single points in four functionals, in PySCF (25 atoms): 7,031 s on 8 vCPUs (AMD EPYC).", "ωB97X-D3(BJ) relaxation of a complex, its vibrations, and single points in four functionals, in PySCF (25 atoms): 2,613 s on 8 vCPUs (AMD EPYC)."]}